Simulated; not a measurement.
{"material": "YAu2", "structure_type": "space group I4/mmm", "space_group": "I4/mmm (139)", "method": "Plane-wave PAW DFT, on a perfect, fully ordered crystal. r²SCAN, PBEsol and RPBE each relaxed it at 0 K within its space group, and searched its primitive cell for a lower electronic or magnetic state. Each keeps its own lattice. The main method is r²SCAN, whose lattice and moments any further method takes, with no such search. Spin–orbit coupling is left out unless it's named. The values are thermal means at 295 K over the interpolated bands' Fermi surface, of both spins. ρλ is the resistivity times the mean free path if every state has the same path, and at equal specularity and reflection a lower one usually means that walls and grain boundaries cost less. Its mean is that of the mean conductivity. The ballistic conductance is per area of the named plane. Sheets are counted in the double-zone scheme where the space group sticks bands together. These values have no lab check of their own.", "conventional_cell_by_method": {"r²SCAN": {"a_A": 3.7261, "c_A": 9.017}, "PBEsol": {"a_A": 3.6807, "c_A": 8.9443}, "RPBE": {"a_A": 3.7905, "c_A": 9.155}}, "primitive_cell_in_r²SCAN": {"vectors_A": [[-1.8631, 1.8631, 4.5085], [1.8631, -1.8631, 4.5085], [1.8631, 1.8631, -4.5085]], "fractional_sites": [["Y", 0.0, 0.0, 0.0], ["Au", 0.3347, 0.3347, 0.0], ["Au", 0.6653, 0.6653, 0.0]]}, "by_method": {"r²SCAN": {"rho_lambda_1e-16_ohm_m2": {"along a": 17.2, "along c": 13.8, "mean": 15.9}, "ballistic_conductance_1e15_S_m2": {"(001)": 0.491, "(100)": 0.437, "(110)": 0.45, "(101)": 0.457, "(111)": 0.458, "mean over all planes": 0.471}, "area_of_both_spins_per_A2": 19.2, "mean_speed_1e5_m_s": 7.81, "states_per_eV_and_atom": 0.347}, "PBEsol": {"rho_lambda_1e-16_ohm_m2": {"along a": 16.3, "along c": 14.1, "mean": 15.5}, "ballistic_conductance_1e15_S_m2": {"(001)": 0.491, "(100)": 0.459, "(110)": 0.472, "(101)": 0.473, "(111)": 0.477, "mean over all planes": 0.484}, "area_of_both_spins_per_A2": 19.7, "mean_speed_1e5_m_s": 7.5, "states_per_eV_and_atom": 0.363}, "RPBE": {"rho_lambda_1e-16_ohm_m2": {"along a": 17.6, "along c": 13.8, "mean": 16.1}, "ballistic_conductance_1e15_S_m2": {"(001)": 0.491, "(100)": 0.43, "(110)": 0.444, "(101)": 0.452, "(111)": 0.45, "mean over all planes": 0.466}, "area_of_both_spins_per_A2": 19.0, "mean_speed_1e5_m_s": 7.34, "states_per_eV_and_atom": 0.388}, "r²SCAN with spin–orbit coupling": {"rho_lambda_1e-16_ohm_m2": {"along a": 17.2, "along c": 14.6, "mean": 16.2}, "ballistic_conductance_1e15_S_m2": {"(001)": 0.468, "(100)": 0.432, "(110)": 0.447, "(101)": 0.45, "(111)": 0.454, "mean over all planes": 0.462}, "area_of_both_spins_per_A2": 18.8, "mean_speed_1e5_m_s": 7.58, "states_per_eV_and_atom": 0.346}, "LAK": {"rho_lambda_1e-16_ohm_m2": {"along a": 17.3, "along c": 13.1, "mean": 15.6}, "ballistic_conductance_1e15_S_m2": {"(001)": 0.511, "(100)": 0.438, "(110)": 0.451, "(101)": 0.463, "(111)": 0.462, "mean over all planes": 0.48}, "area_of_both_spins_per_A2": 19.6, "mean_speed_1e5_m_s": 7.77, "states_per_eV_and_atom": 0.35}, "TASK": {"rho_lambda_1e-16_ohm_m2": {"along a": 17.0, "along c": 13.0, "mean": 15.4}, "ballistic_conductance_1e15_S_m2": {"(001)": 0.514, "(100)": 0.446, "(110)": 0.459, "(101)": 0.469, "(111)": 0.469, "mean over all planes": 0.486}, "area_of_both_spins_per_A2": 19.8, "mean_speed_1e5_m_s": 8.35, "states_per_eV_and_atom": 0.332}, "HSE06": {"rho_lambda_1e-16_ohm_m2": {"along a": 17.5, "along c": 15.1, "mean": 16.6}, "ballistic_conductance_1e15_S_m2": {"(001)": 0.453, "(100)": 0.422, "(110)": 0.441, "(101)": 0.44, "(111)": 0.446, "mean over all planes": 0.451}, "area_of_both_spins_per_A2": 18.4, "mean_speed_1e5_m_s": 8.76, "states_per_eV_and_atom": 0.294}}, "mean_rho_lambda": {"range_across_methods_as_percent_of_their_mean": 7.7, "over_copper's_in_the_same_functional": {"r²SCAN": 2.42, "PBEsol": 2.38, "RPBE": 2.32, "r²SCAN with spin–orbit coupling": 2.47, "LAK": 2.37, "TASK": 2.35, "HSE06": 2.53}}, "sheets_in_r²SCAN_at_0_K_with_at_least_1_percent_of_the_area": [{"copies": 1, "form": "open", "percent_of_the_area": 100.0, "mean_speed_1e5_m_s": 7.8}], "percent_of_the_projected_states_within_0.1_eV_of_the_Fermi_level_in_r²SCAN": {"Y s": 9, "Y p": 4, "Y d": 51, "Au s": 8, "Au p": 21, "Au d": 7}, "run_times": ["r²SCAN relaxation of the crystal, with a search for lower electronic states, in the DFT code (3 atoms): 160 s on 32 vCPUs (AMD EPYC).", "PBEsol relaxation of the crystal, with a search for lower electronic states, in the DFT code (3 atoms): 249 s on 32 vCPUs (AMD EPYC 9755).", "RPBE relaxation of the crystal, with a search for lower electronic states, in the DFT code (3 atoms): 161 s on 32 vCPUs (Intel Xeon).", "r²SCAN Fermi surface, in the DFT code (3 atoms): 54 s on 16 vCPUs (Intel Xeon).", "PBEsol Fermi surface, in the DFT code (3 atoms): 42 s on 16 vCPUs (Intel Xeon).", "RPBE Fermi surface, in the DFT code (3 atoms): 19 s on 16 vCPUs (AMD EPYC 9755).", "r²SCAN with spin–orbit coupling Fermi surface, in the DFT code (3 atoms): 71 s on 16 vCPUs (Intel Xeon 6975P-C).", "LAK Fermi surface, in the DFT code (3 atoms): 30 s on 16 vCPUs (AMD EPYC 9755).", "TASK Fermi surface, in the DFT code (3 atoms): 34 s on 16 vCPUs (Intel Xeon).", "HSE06 Fermi surface, in the DFT code (3 atoms): 41 s on 16 vCPUs (Intel Xeon 6975P-C)."]}